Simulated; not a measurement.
{"formula": "Fr2MnH5", "space_group": "I4mm", "property": "band gap", "method": {"name": "HSE06, without phonons or spin–orbit coupling, but for the values that name the coupling", "program": "dft", "known_error": "In our tests on 44 magnetic insulators of 3d metals, HSE06 missed the measured gap, mostly an edge of absorption, by 0.7 eV on average, and was usually too wide."}, "notes": ["Whether the gap is direct is judged in the zone of the magnetic cell, which is twice as large as the crystal's primitive cell and folds its bands.", "Excitations within a partly filled d shell can absorb light far below this gap.", "That is with the moments along c, and is only an estimate, since a magnet's band edges may be other states in the two methods.", "The remaining notes are on the crystal's structure and ground state.", "Nearly all the compounds of Fr from which the hull is built are copies of like elements' compounds, so a missing competing phase is likelier than usual.", "r²SCAN can choose the wrong magnetic order, or give one to a crystal that really has none."], "values": {"band_gap_eV": 3.07, "gap_type": "indirect", "least_direct_gap_eV": 3.16, "band_gap_with_spin_orbit_eV": 3.06}, "structure": {"cell": {"a": 6.545, "c": 9.006}, "sites": [["Fr", "4b", 0, 0.5, 0], ["Mn", "2a", 0, 0, 0.2243], ["H", "2a", 0, 0, 0.0303], ["H", "8c", 0.1774, 0.1774, 0.26]], "relaxed_in": "r²SCAN", "starting_structure": "a guess, made by putting other elements into another crystal's structure, with its cell estimated from like compounds, by learned potentials and a fit to DFT's volumes"}, "ground_state": {"method": "r²SCAN", "program": "dft", "energy_above_hull_meV_per_atom": 11, "band_gap_eV": 2.23, "band_gap_with_spin_orbit_eV": 2.22, "magnetic_order": "antiferromagnetic"}, "notes_on_the_results": {"notes": ["The gap with spin–orbit coupling is HSE06's, less the 0.01 eV that the coupling takes from the gap in r²SCAN on this structure."]}, "run_times": {"this_property": ["HSE06 single point with band energies (16 atoms, 32 k-points, bands at 2 k-points, spin-polarised): 63 s on 32 vCPUs (Intel Xeon)."]}}